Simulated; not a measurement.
{"property": "segregation of a dopant, solute or vacancy to a planar fault", "host": "SiC", "host_structure": "zinc-blende", "fault": "antiphase boundary on (1 1 0)", "guest": "interstitial Na, at a charge of +1", "series": ["Interstitials at the antiphase boundary on (1 1 0) in zinc-blende SiC"], "definition": "A segregation energy is that of the cell with the guest at a site, less that with it at the reference, 7.0 Å from the fault's middle. A negative one means that the fault binds the guest. The two elements change places across the boundary, so that as built like atoms bond, as many of each. As the clean fault relaxed, its two sides moved 0.4 Å sideways from the ideal structure's. The cell has a uniform background of opposite charge, and no free carriers. The record is for this charge alone, which needn't be the stable one.", "method": "r²SCAN, with plane waves and PAW, in a fixed periodic cell of 352 sites, in which the faults lie 17 Å apart and the guest 10.7 Å from its images. The learned potential PET-MAD, which knows no charge, relaxed 46 starts, in the empty spheres and bonds near the fault and far from it. r²SCAN relaxed every atom from 24 starts, among them the potential's lowest forms, shaken and without symmetry. The plane waves faded out smoothly about a cutoff of 390 eV, with Gaussian smearing of 0.01 eV, and energies are taken to zero width. The k-mesh was 2×2×1, shifted off Γ. The DFT code's search for lower electronic states ran on each final structure, and included magnetic ones. HSE06 and PBEsol repeated the main sites as single points on r²SCAN's structures, at 390 and 390 eV. The structures were scaled by 1.000 for PBEsol, which brings the pure host to that functional's own volume. There is no spin–orbit coupling, and no vibration or temperature. Neighbours are listed out to 2.30 Å, or to 1.22 times the nearest one's distance if that is more.", "known_errors": "No segregation energy has been checked against a measurement. Wider or longer cells moved ten guests' energies by 0.003 eV (3%) on average, and at most by 0.019. A search with about three times the starts, and harder shakes, changed one of 32 cases drawn at random by over 0.01 eV: an interstitial H, by 0.08. None of those guests had a lone pair.", "segregation_energy_on_the_lowest_site_found_in_the_fault's_own_layers_eV": {"r2SCAN": -0.693, "HSE06": -0.666, "PBEsol": -0.624}, "agreement": "The methods agree on the sign. They span 0.069, or 10% of their mean size.", "sites": [{"height_ang": -0.69, "segregation_energy_eV": {"r2SCAN": -0.693, "HSE06": -0.666, "PBEsol": -0.624}, "r2SCAN": {"neighbours_ang": "1 C at 2.049, 1 Si at 2.144, 1 C at 2.158, 2 Si at 2.158, 1 C at 2.280, 2 C at 2.318, 2 Si at 2.355", "gap_on_a_mesh_that_misses_the_band_edges_eV": 0.98}}, {"height_ang": -0.77, "segregation_energy_eV": {"r2SCAN": -0.203}, "r2SCAN": {"neighbours_ang": "2 C at 1.991, 1 C at 2.028, 1 Si at 2.070, 2 C at 2.234, 1 Si at 2.325, 1 Si at 2.337, 2 Si at 2.343", "gap_on_a_mesh_that_misses_the_band_edges_eV": 0.97}}, {"height_ang": -2.31, "segregation_energy_eV": {"r2SCAN": -0.067}, "r2SCAN": {"neighbours_ang": "1 C at 1.992, 3 C at 2.003, 3 Si at 2.289, 3 Si at 2.352", "gap_on_a_mesh_that_misses_the_band_edges_eV": 0.97}}, {"height_ang": 2.34, "segregation_energy_eV": {"r2SCAN": 0.498}, "r2SCAN": {"neighbours_ang": "1 Si at 2.100, 2 Si at 2.108, 1 Si at 2.126, 1 C at 2.211, 3 C at 2.216, 2 C at 2.262", "gap_on_a_mesh_that_misses_the_band_edges_eV": 0.94}}, {"height_ang": -3.89, "segregation_energy_eV": {"r2SCAN": -0.037}, "r2SCAN": {"neighbours_ang": "1 C at 1.974, 2 C at 1.984, 1 C at 1.995, 4 Si at 2.323, 2 Si at 2.346", "gap_on_a_mesh_that_misses_the_band_edges_eV": 0.99}}, {"height_ang": 3.89, "segregation_energy_eV": {"r2SCAN": 0.352}, "r2SCAN": {"neighbours_ang": "1 Si at 2.106, 2 Si at 2.116, 1 Si at 2.125, 3 C at 2.192, 2 C at 2.225, 1 C at 2.237", "gap_on_a_mesh_that_misses_the_band_edges_eV": 0.98}}, {"height_ang": -5.43, "segregation_energy_eV": {"r2SCAN": 0.045}, "r2SCAN": {"neighbours_ang": "3 C at 1.988, 1 C at 1.996, 3 Si at 2.315, 3 Si at 2.329", "gap_on_a_mesh_that_misses_the_band_edges_eV": 1.0}}, {"height_ang": -6.97, "segregation_energy_eV": {"r2SCAN": 0.415}, "r2SCAN": {"neighbours_ang": "4 Si at 2.113, 1 C at 2.199, 2 C at 2.212, 2 C at 2.219, 1 C at 2.228", "gap_on_a_mesh_that_misses_the_band_edges_eV": 1.04}}, {"height_ang": -6.98, "role": "the reference", "stands_at_eV": 0.0, "r2SCAN": {"neighbours_ang": "4 C at 1.987, 1 Si at 2.318, 3 Si at 2.326, 2 Si at 2.331", "gap_on_a_mesh_that_misses_the_band_edges_eV": 1.03}}], "clean_fault_r2SCAN": {"energy_mJ_per_m2": 2265, "expansion_along_the_normal_ang": 0.091, "volume_for_each_site_ang3": 10.39}, "perfect_crystal_r2SCAN": {"space_group": "F-43m (216)", "unstrained_cell_to_which_the_indices_refer": {"a_ang": 4.356, "b_ang": 4.356, "c_ang": 4.356, "alpha": 90.0, "beta": 90.0, "gamma": 90.0}, "bulk_modulus_at_fixed_shape_and_sites_GPa": 227, "unstrained_gap_eV": 1.72}, "structures_r2SCAN": {"about": "The atoms are those nearest the guest, in Å from it, with z along the fault's normal.", "cell_ang": [[6.161, -8.713, 0.0], [6.161, 8.713, 0.0], [0.0, 0.0, 34.066]], "at_a_height_of_-0.69_ang": ["Na 0.000 0.000 0.000", "C 0.000 1.410 1.487", "Si 0.000 1.081 -1.852", "Si -1.718 -1.290 -0.195", "Si 1.719 -1.290 -0.195", "C 0.000 2.157 -0.085", "C 0.000 -2.280 -0.045", "C -1.549 -0.100 -1.722", "C 1.548 -0.100 -1.722", "Si -1.654 0.300 1.649", "Si 1.654 0.300 1.649", "C 0.000 -2.965 1.442"], "at_the_reference": ["Na 0.000 0.000 0.000", "C 0.000 1.150 1.619", "C -1.618 -1.151 0.004", "C 1.618 -1.151 0.004", "C 0.000 1.146 -1.627", "Si 0.000 2.318 -0.002", "Si 0.000 -2.325 -0.004", "Si -1.638 -0.001 -1.653", "Si 1.638 -0.001 -1.653", "Si -1.636 0.001 1.660", "Si 1.636 0.001 1.660"]}, "run_times": ["r²SCAN relaxation of the perfect crystal, in the DFT code (2 atoms): 8 s on 8 vCPUs (AMD EPYC).", "a search of a boundary's structures on the learned potential PET-MAD (44 atoms): 53 s on 16 vCPUs (Intel Xeon).", "r²SCAN relaxation of a fault, with single points of it and of the perfect crystal, in the DFT code (44 atoms): 201 s on 16 vCPUs (AMD EPYC).", "a search of a guest's sites and forms on the learned potential PET-MAD (352 atoms): 473 s on 16 vCPUs (Intel Xeon).", "r²SCAN runs of the wide cell without a guest, in the DFT code, 2 runs (352 atoms): 14 to 88 s each on 16 vCPUs (AMD EPYC).", "r²SCAN relaxation and single point of a guest at one site, in the DFT code, 24 runs (353 atoms): 263 to 1,338 s each on 16 vCPUs (AMD EPYC, Intel Xeon).", "HSE06 single points on r²SCAN's structures, in the DFT code (353 atoms): 794 s on 32 vCPUs (AMD EPYC).", "PBEsol search for the perfect crystal's volume, in the DFT code (2 atoms): 3 s on 8 vCPUs (AMD EPYC).", "PBEsol single points on r²SCAN's structures, in the DFT code, 2 runs (353 atoms): 306 to 358 s each on 16 vCPUs (Intel Xeon, Intel Xeon 6975P-C)."]}